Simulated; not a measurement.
{"step": "CH2CCH* → CH2C* + CH*", "face": "RhAl(110)", "method": "r²SCAN+rVV10 single points in two plane-wave PAW programs, our DFT code and VASP 6.6.1 (at 600 eV, mostly on its GW or hard potentials, with real-space projectors and from a rough start in RPBE), on a saddle and the minima on its two sides, as rev-vdW-DF2 made them from a learned potential's path. They share the slab of 64 atoms, the k-mesh and the smearing. Both values are without spin, so that they can be compared. rev-vdW-DF2 found no moment at the saddle, though r²SCAN may have a lower, magnetic state. The minima needn't be the lowest states of the reactants and products, and a star marks what is adsorbed. This tests the programs, and says nothing of the functional's own error.", "bonded": {"before": "C to 2 Al and 1 Rh (×2); C to 1 Rh", "top": "C to 1 Al and 2 Rh (×2); C to 1 Rh", "after": "C to 1 Al and 2 Rh (×2); C to 1 Rh"}, "top_above_the_minimum_before_it_eV": {"our DFT code": 1.135, "VASP": 1.13, "difference": "0.005 eV, 0.4% of their mean size"}, "top_above_the_minimum_after_it_eV": {"our DFT code": 0.347, "VASP": 0.333, "difference": "0.014 eV, 4.1% of their mean size"}, "run_times": ["r²SCAN+rVV10 single point on a slab in our DFT code, with a search for lower electronic states, 3 runs (70 atoms): 85 to 159 s each on 16 vCPUs (AMD EPYC, Intel Xeon)."]}